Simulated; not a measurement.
{"property": "nucleation of a metal on a surface: a small cluster, flat against heaped", "metal": "Bi", "atoms": 6, "substrate": "Si(111), with one CH₃ on each top Si atom", "series": ["Bi clusters on Si(111), with one CH₃ on each top Si atom, by the number of atoms", "Clusters of 6 atoms on Si(111), with one CH₃ on each top Si atom, by the metal", "Clusters of 6 Bi atoms, by the substrate"], "slab": "The slab was cut from the bulk crystal, with 3 bilayers and an H-capped back. The lowest bilayer and its H are held. Its cell has 99 atoms. A cluster on top may be only metastable, and bindings can't be compared between metals here.", "method": "Plane-wave PAW DFT, with a dipole correction, a 2×2 k-mesh and 0.03 eV of Gaussian smearing, from which the energies are extrapolated to none. r²SCAN+rVV10 (cutoff 510 eV) chose the structures. PBEsol (510 eV) and rev-vdW-DF2 (510 eV) relaxed those again wherever they give a value, with no wider search. All are on r²SCAN+rVV10's lattice. HSE06+D3(BJ) (510 eV) gives single points on r²SCAN+rVV10's structures. In the DFT code each final energy had a search for lower electronic states with collinear spins, which doesn't try every magnetic order. There is no spin–orbit, zero-point or thermal term, and no vibrations were calculated. The free atom is in each method's lowest state, which needn't be the real atom's.", "search": "The learned potentials PET-MAD-S v1.6.0 and PET-OMat-S v1.0.0 (with D3) and a third one relaxed 522 random, grown and altered starts, and any that split or came within 4.3 Å of its periodic image was dropped. r²SCAN+rVV10 at 450 eV on a 1×1 k-mesh shifted off Γ began to relax 18 of their low structures, and went on with 6, of which 2 had the full settings. A potential also chose some of the relaxations' steps, but every structure here ends on DFT's own forces (at most 0.06 eV/Å, or 0.08 in the other relaxed methods).", "definitions": "A cluster is heaped if an atom sits on top of others, or stands over 1.2 Å above one and clearly further from the slab, so an upright one counts. Any other is called flat, and can be tilted, puckered or even three-dimensional. Either may be a saddle. One under which a bond of the slab has parted counts apart, as reacted. Reactions, alloying and defects weren't searched for. But for their difference, the energies are of the lower of flat and heaped, and a positive binding is a gain.", "known_errors": "This method missed our own marks against measurements. In r²SCAN+rVV10, dimers' binding on metals had a median error of 47% (0.09 eV; always guessing the measured median gives 34%), too strong in 6 of 14, with the right sign in 10 of 11 changes over 0.1 eV. Lone atoms' binding, nearly all on metals, had a median error of 26% (0.53 eV; always guessing the measured median gives 15%), too strong in 21 of 26, with the right sign in 48 of 62 changes over 0.1 eV. Whether the flat cluster of six is the lower gave the observed wetting in 50 of 59 pairs, and wrongly said 'wets' in 9 and 'does not wet' in 0, while guessing that metals alone are wetted gets 50. No nitride, silica or passivated face was among these. A search of twice the effort from another seed, on 25 random pairs of this sort, ended over 0.1 eV lower for 8 of 129 structures and as much higher for 1 (by at most 1.2 eV, or 11% of that one's binding against free atoms). It found 6 forms that the first hadn't, and missed 3. With a denser mesh (and a metal one layer thicker) or a wider sheet, the binding per atom of 12 clusters of four against free atoms moved by at most 0.09 eV (2%). Heaped less flat moved by at most 0.11 eV (10% of its mean size), but for one case whose new search missed the lowest heap, by 2.0 eV.", "energies_eV": {"binding per atom, against lone adatoms": {"r²SCAN+rVV10": 1.88, "PBEsol": 2.35, "rev-vdW-DF2": 2.15, "HSE06+D3(BJ)": 1.97}, "binding of the last atom, against a lone adatom": {"r²SCAN+rVV10": 2.33, "PBEsol": 2.92, "rev-vdW-DF2": 2.66}, "binding per atom, against free atoms": {"r²SCAN+rVV10": 2.04, "PBEsol": 2.4, "rev-vdW-DF2": 2.31, "HSE06+D3(BJ)": 2.21}, "binding against two clusters, of 4 and 2 atoms": {"r²SCAN+rVV10": 1.42, "PBEsol": 1.51, "rev-vdW-DF2": 1.27, "HSE06+D3(BJ)": 1.63}, "binding against two clusters, of 3 and 3 atoms": {"r²SCAN+rVV10": 2.61, "PBEsol": 3.06, "rev-vdW-DF2": 2.69}}, "agreement_on_the_sign": {"binding per atom, against lone adatoms": "all 4 methods agree"}, "forms_not_found": {"flat": "Of the flat structures that r²SCAN+rVV10 followed, 6 became heaped."}, "structures_in_r²SCAN+rVV10": {"surface_cell_ang": [[11.53, 0.0], [-5.77, 9.99]], "heaped": {"shape": "three-dimensional", "raised_atoms": 2, "distances_between_neighbours_ang": [3.01, 3.01, 3.01, 3.01, 3.01, 3.02, 3.05, 3.05, 3.05], "each_atom's_nearest_in_the_slab_ang": ["H 5.91", "H 3.26", "H 3.33", "H 3.20", "H 3.41", "H 5.80"], "heights_over_the_clean_slab's_highest_atom_but_H_ang": [6.15, 3.5, 3.55, 3.53, 3.52, 6.12], "largest_move_of_a_slab_atom_but_H_ang": 0.02, "bader_charge_e": 0.07, "atoms'_Hirshfeld_moments_muB": [0.0, 0.0, 0.0, 0.0, 0.0, 0.0], "moment_of_the_cell_muB": 0.0, "highest_filled_and_lowest_empty_level_on_the_mesh_from_the_vacuum_eV": [-4.08, -3.23], "binding_within_the_cluster_lifted_off_and_frozen_eV": 11.57, "binding_of_that_frozen_cluster_to_the_slab_eV": 0.66, "distance_to_its_periodic_image_ang": 7.4, "atoms_from_its_middle_ang": ["Bi -0.04 1.51 1.76", "Bi -1.47 -1.54 -0.90", "Bi 1.48 1.56 -0.85", "Bi -1.52 1.51 -0.87", "Bi 1.53 -1.50 -0.87", "Bi 0.01 -1.54 1.73"], "nearest_slab_atoms_ang": ["H -1.47 1.12 -4.04", "H -1.26 -0.63 -4.02", "H 2.36 1.11 -4.03", "H 0.42 -2.22 -4.02", "H 2.58 -0.64 -4.02", "H 0.64 2.69 -4.00", "H 0.95 0.05 -4.01", "H -0.98 -3.29 -4.03"]}}, "states_in_HSE06+D3(BJ)": {"heaped": {"moment_of_the_cell_muB": 0.0, "highest_filled_and_lowest_empty_level_on_the_mesh_from_the_vacuum_eV": [-4.35, -3.06]}, "clean slab": {"band_edges_from_the_vacuum_on_a_3x3_mesh_through_Gamma_eV": [-4.23, -2.56]}}, "lone_adatom": {"binding_against_the_free_atom_eV": {"r²SCAN+rVV10": 0.16, "PBEsol": 0.05, "rev-vdW-DF2": 0.16, "HSE06+D3(BJ)": 0.24}, "in_r²SCAN+rVV10": {"each_atom's_nearest_in_the_slab_ang": ["H 3.44"], "heights_over_the_clean_slab's_highest_atom_but_H_ang": [3.46], "largest_move_of_a_slab_atom_but_H_ang": 0.01, "bader_charge_e": 0.03, "atoms'_Hirshfeld_moments_muB": [2.8], "moment_of_the_cell_muB": 3.0, "highest_filled_and_lowest_empty_level_on_the_mesh_from_the_vacuum_eV": [-4.03, -2.8]}}, "free_atom's_unpaired_electrons": {"r²SCAN+rVV10": 3.0, "PBEsol": 3.0, "rev-vdW-DF2": 3.0, "HSE06+D3(BJ)": 3.0}, "clean_slab_in_r²SCAN+rVV10": {"band_edges_from_the_vacuum_on_a_3x3_mesh_through_Gamma_eV": [-3.96, -2.72]}, "other_runs": "Those of the lone adatom, the clean slab and the other references are in this pair's record of two atoms, and each smaller cluster's in its own.", "run_times": ["relaxations with a learned potential, and not DFT, 5 runs (105 atoms): 1 to 22 s each on one shared H100.", "search for a cluster's structures on the learned potential PET-MAD-S v1.6.0 (105 atoms): 1,423 s on 8 vCPUs (AMD EPYC).", "search for a cluster's structures on the learned potential PET-OMat-S v1.0.0 (105 atoms): 1,332 s on 8 vCPUs (AMD EPYC).", "r²SCAN+rVV10 points of a first look at a cluster, in the DFT code, 8 runs (105 atoms): 106 to 310 s each on 8 vCPUs (AMD EPYC, AMD EPYC 9755, Intel Xeon).", "r²SCAN+rVV10 points of a first look at a cluster (first steps chosen on PET-OMat-S v1.0.0, corrected to them), in the DFT code, 4 runs (105 atoms): 110 to 411 s each on 8 vCPUs (AMD EPYC, AMD EPYC 9755, Intel Xeon).", "r²SCAN+rVV10 points of a first look at a cluster (first steps chosen on PET-MAD-S v1.6.0, corrected to them), in the DFT code, 6 runs (105 atoms): 103 to 386 s each on 8 vCPUs (AMD EPYC, AMD EPYC 9755, Intel Xeon).", "r²SCAN+rVV10 points that relax a cluster (first steps chosen on PET-OMat-S v1.0.0, corrected to them), in the DFT code, 2 runs (105 atoms): 58 to 828 s each on 8 vCPUs (Intel Xeon).", "r²SCAN+rVV10 points that relax a cluster (first steps chosen on PET-MAD-S v1.6.0, corrected to them), in the DFT code, 2 runs (105 atoms): 60 to 452 s each on 8 vCPUs (AMD EPYC, Intel Xeon).", "r²SCAN+rVV10 points that relax a cluster, with the search for lower states (first steps chosen on PET-MAD-S v1.6.0, corrected to them), in the DFT code, 2 runs (105 atoms): 200 to 365 s each on 16 vCPUs (AMD EPYC, Intel Xeon).", "PBEsol points that relax a cluster, with the search for lower states (first steps chosen on PET-MAD-S v1.6.0, corrected to them), in the DFT code (105 atoms): 120 s on 16 vCPUs (AMD EPYC).", "rev-vdW-DF2 points that relax a cluster, with the search for lower states (first steps chosen on PET-MAD-S v1.6.0, corrected to them), in the DFT code (105 atoms): 184 s on 16 vCPUs (Intel Xeon).", "HSE06+D3(BJ) single point of a cluster on its slab, with the search for lower states, in the DFT code (105 atoms): 41 s on one H100.", "r²SCAN+rVV10 single points of a cluster lifted off its slab, with the search for lower states, in the DFT code (6 atoms): 108 s on 8 vCPUs (AMD EPYC)."]}